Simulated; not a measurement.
{"material": "P6₃/mmc WSe₂(0001) on Pnma SrGd₂O₄(100)", "family": "junctions of semiconductors and insulators", "design": {"substrate": "SrGd2O4", "film": "WSe2", "fit": 1}, "method": "One abrupt interface between two stoichiometric slabs in vacuum, at 0 K, with the film strained to the substrate. Indices are on the axes of each space group's standard setting. Each crystal was relaxed beforehand in r²SCAN+rVV10 in VASP. The learned potential PET-MAD ranked its faces and endings, and with D3 chose the arrangement, and but for magnetic metals and some other magnets set the film's thinning and inner displacements and each slab's far face, which DFT holds as they are. r²SCAN+rVV10 in our DFT code (PAW, 480 eV, dipole correction) relaxed up to 6 Å on each side of the interface, and the same atoms of each slab alone, for up to three pairs of endings. The values are those of the pair with the highest work of separation less the cost of its two cuts, which is the potential's less what the bare slabs gain in DFT. Band edges are those of the unstrained bulk crystals in HSE06, plus any spin–orbit shift from r²SCAN in VASP, lined up by the atoms' potentials in each slab's middle, and followed to the interface along any field there.", "check_against_measurements": {"summary": "The valence offsets were compared with published measurements on 103 pairs, whatever face was measured, and the conduction offsets on 40, many of them derived from measured gaps. They were 0.91 and 0.93 eV off (root mean square). Half of the valence offsets were within 0.38 eV, but 19 missed by over 1 eV, and the worst by 3.9 eV. Sorted afterwards, those with a face that is said to be made neutral by a partly filled plane, or with a warning of a field, did no better than predicting no change, and those with a gap of over 6 eV were about 1.2 eV off. The work and the dipole are unchecked. About a fifth of the library was added after this comparison: most of its magnets, ordered alloys and semimetals, every crystal of over 24 atoms, and those with Pr, Nd or a noble gas.", "properties": {"valence offset": {"bar": "missed, with a mean error in a change of 0.92 eV, against a bar of 0.35 and 1.76 for predicting no change", "least_change_taken_as_resolved": "0.95 eV"}, "conduction offset": {"bar": "missed, with a mean error in a change of 0.70 eV, against a bar of 0.35 and 1.42 for predicting no change", "least_change_taken_as_resolved": "0.95 eV"}}}, "warnings": ["The 4f electrons of Gd are held in the core, as for a trivalent atom, by pslibrary's PAW files with an added f projector that was set by agreement with VASP.", "Only those faces of SrGd₂O₄ that have small cells were tried, so it may have one of lower energy.", "Nothing tests whether the two crystals would react, or whether this interface could be grown. Other faces, endings or oxygen contents can give very different values."], "caution": "Some of these results are doubtful; see the notes after them.", "substrate": {"formula": "SrGd2O4", "space_group": "Pnma", "lattice_lengths_A": [10.054, 3.45, 11.98], "face": "(100)", "cells_in_the_ending": 1, "outer_planes_before_relaxing": "Sr, O at 0.4 Å, O at 1.2 Å, Gd₂O at 1.7 Å", "hse06_gap_eV": 5.09, "r2scan_rvv10_gap_without_spin_orbit_coupling_eV": 4.07, "spin_orbit_coupling_included": true, "bare_ionisation_energy_eV": 4.86, "bare_electron_affinity_eV": -0.23}, "film": {"formula": "WSe2", "space_group": "P6_3/mmc", "lattice_lengths_A": [3.299, 3.299, 13.083], "face": "(0001)", "cells_in_the_ending": 1, "outer_planes_before_relaxing": "Se, W at 1.7 Å", "note": "The lattice lengths are the unstrained crystal's, and the bare levels the strained film's.", "hse06_gap_eV": 1.42, "r2scan_rvv10_gap_without_spin_orbit_coupling_eV": 1.12, "spin_orbit_coupling_included": true, "bare_ionisation_energy_eV": 5.34, "bare_electron_affinity_eV": 3.93}, "fit": "4 cells of WSe₂(0001) on 1 of SrGd₂O₄(100), with [11-20] along [010], in 41.3 Å² and 104 atoms; the film is strained by +4.8% and +4.6% in the plane and −2.0% along its normal", "values": {"valence_offset_eV": -0.03, "conduction_offset_eV": -3.71, "work_of_separation_J_per_m2": 0.38, "shortest_distance_across_A": 3.23, "interface_dipole_eV": 0.45, "alignment": "between types I and II, as the two valence edges are nearly level"}, "standard_errors": {}, "definitions": {"valence_offset_eV": "The film's valence edge less the substrate's.", "conduction_offset_eV": "The film's conduction edge less the substrate's.", "work_of_separation_J_per_m2": "The energy to part the interface into two relaxed slabs, with the film still strained.", "shortest_distance_across_A": "The shortest distance between an atom of the substrate and one of the film.", "interface_dipole_eV": "How far joining raises the film's levels against the substrate's, from where a common vacuum level puts them."}, "search": ["the learned potential PET-MAD, with D3's dispersion, relaxed 32 placings, and has a work of separation of 0.57 J/m² for this one", "SrGd₂O₄ ends, before relaxing and in one cell of its face, in Sr, O at 0.4 Å, O at 1.2 Å, Gd₂O at 1.7 Å", "WSe₂ ends, before relaxing and in one cell of its face, in Se, W at 1.7 Å", "the potential has no spin, and was given Y in place of Gd"], "other_endings": [], "bonding": "shortest distance across 3.23 Å (Se–Sr, the film's atom first); contacts within 1.17 times their covalent radii and 0.7 Å of both atoms' shortest: Se–Sr 7.3 per nm² at 3.23–3.48 Å", "structure": {"cell_A": [[3.45, 0.0, 0.0], [0.0, 11.98, 0.0], [0.0, 0.0, 60.48]], "symbols": "Sr O O Gd Gd O O O O Gd Gd O O Sr Sr O O Gd Gd O O O O Gd Gd O O Sr Sr O O Gd Gd O O O O Gd Gd O O Sr Sr O O Gd Gd O O O O Gd Gd O O Sr Se W Se Se W Se Se W Se Se W Se Se W Se Se W Se Se W Se Se W Se Se W Se Se W Se Se W Se Se W Se Se W Se Se W Se Se W Se Se W Se", "substrate_atoms": 56, "positions_from_the_learned_potential_A": [[0.87, 7.94, 7.88], [2.59, 9.64, 8.11], [2.59, 6.23, 8.79], [0.86, 10.69, 9.32], [0.86, 4.71, 9.52], [0.86, 0.87, 9.5], [2.59, 3.56, 10.11], [0.86, 8.55, 10.31], [2.59, 11.01, 10.87], [2.59, 7.38, 10.93], [2.59, 1.35, 10.77], [0.86, 5.79, 11.39], [0.86, 2.15, 12.28], [2.59, 4.11, 12.67], [0.86, 10.27, 12.62], [2.59, 8.07, 13.01], [2.59, 11.76, 13.82], [0.86, 7.32, 14.3], [0.86, 1.35, 14.38], [0.86, 5.04, 14.4], [2.59, 2.6, 15.02], [0.86, 9.38, 15.24], [2.59, 6.94, 15.86], [2.59, 10.63, 15.88], [2.59, 4.66, 15.96], [0.86, 0.22, 16.44], [0.86, 3.84, 17.29], [0.86, 7.78, 17.65], [2.59, 1.79, 17.65], [2.59, 9.83, 18.01], [2.59, 6.21, 18.85], [0.86, 10.65, 19.33], [0.86, 4.64, 19.41], [0.86, 0.95, 19.43], [2.59, 3.39, 20.05], [0.86, 8.59, 20.27], [2.59, 11.03, 20.89], [2.59, 7.34, 20.91], [2.59, 1.33, 20.99], [0.86, 5.77, 21.47], [0.86, 2.06, 22.26], [2.59, 4.27, 22.69], [0.86, 10.11, 22.66], [2.59, 8.14, 23.01], [2.59, 11.76, 23.92], [0.87, 7.35, 24.55], [0.87, 1.38, 24.37], [0.87, 5.05, 24.39], [2.59, 2.59, 24.91], [0.87, 9.55, 25.21], [2.59, 6.86, 25.81], [2.59, 10.71, 25.83], [2.59, 4.7, 25.95], [0.87, 0.26, 26.45], [0.87, 3.69, 27.1], [2.6, 1.95, 27.44], [2.61, 0.23, 52.6], [0.89, 11.21, 50.99], [2.61, 0.23, 49.37], [0.88, 11.2, 46.03], [2.61, 0.22, 44.41], [0.88, 11.2, 42.8], [2.61, 0.22, 39.62], [0.88, 11.2, 38.0], [2.61, 0.22, 36.38], [2.6, 10.22, 33.19], [0.87, 11.19, 31.59], [2.6, 10.23, 29.94], [0.89, 9.22, 52.6], [2.61, 8.22, 50.99], [0.89, 9.22, 49.37], [2.61, 8.2, 46.03], [0.88, 9.2, 44.41], [2.61, 8.2, 42.8], [0.88, 9.2, 39.62], [2.61, 8.2, 38.0], [0.88, 9.2, 36.38], [0.87, 7.25, 33.19], [2.6, 8.24, 31.57], [0.87, 7.23, 29.96], [2.61, 6.22, 52.6], [0.89, 5.22, 50.99], [2.61, 6.22, 49.37], [0.88, 5.21, 46.03], [2.61, 6.21, 44.41], [0.88, 5.21, 42.8], [2.61, 6.21, 39.62], [0.88, 5.21, 38.0], [2.61, 6.21, 36.38], [2.6, 4.27, 33.22], [0.87, 5.26, 31.6], [2.6, 4.27, 30.0], [0.89, 3.23, 52.6], [2.61, 2.23, 50.99], [0.89, 3.23, 49.37], [2.61, 2.21, 46.03], [0.88, 3.21, 44.41], [2.61, 2.21, 42.8], [0.88, 3.21, 39.62], [2.61, 2.21, 38.0], [0.88, 3.21, 36.38], [0.87, 1.24, 33.2], [2.6, 2.29, 31.62], [0.87, 1.25, 30.05]], "relaxed_positions_A": [[0.87, 7.94, 7.88], [2.59, 9.64, 8.11], [2.59, 6.23, 8.79], [0.86, 10.69, 9.32], [0.86, 4.71, 9.52], [0.86, 0.87, 9.5], [2.59, 3.56, 10.11], [0.86, 8.55, 10.31], [2.59, 11.01, 10.87], [2.59, 7.38, 10.93], [2.59, 1.35, 10.77], [0.86, 5.79, 11.39], [0.86, 2.15, 12.28], [2.59, 4.11, 12.67], [0.86, 10.27, 12.62], [2.59, 8.07, 13.01], [2.59, 11.76, 13.82], [0.86, 7.32, 14.3], [0.86, 1.35, 14.38], [0.86, 5.04, 14.4], [2.59, 2.6, 15.02], [0.86, 9.38, 15.24], [2.59, 6.94, 15.86], [2.59, 10.63, 15.88], [2.59, 4.66, 15.96], [0.86, 0.22, 16.44], [0.86, 3.84, 17.29], [0.86, 7.78, 17.65], [2.59, 1.79, 17.65], [2.59, 9.83, 18.01], [2.59, 6.21, 18.85], [0.86, 10.65, 19.33], [0.86, 4.64, 19.41], [0.86, 0.95, 19.43], [2.59, 3.39, 20.05], [0.86, 8.59, 20.27], [2.59, 11.03, 20.89], [2.59, 7.34, 20.91], [2.59, 1.33, 20.99], [0.86, 5.77, 21.47], [0.86, 2.14, 22.3], [2.59, 4.27, 22.68], [0.86, 10.1, 22.64], [2.59, 8.17, 23.04], [2.59, 11.75, 23.93], [0.86, 7.35, 24.54], [0.86, 1.38, 24.38], [0.86, 5.02, 24.46], [2.59, 2.58, 25.05], [0.86, 9.54, 25.21], [2.59, 6.9, 25.88], [2.59, 10.68, 25.85], [2.59, 4.72, 26.04], [0.86, 0.25, 26.53], [0.87, 3.71, 27.29], [2.59, 1.91, 27.43], [2.6, 0.26, 52.67], [0.88, 11.24, 51.05], [2.6, 0.26, 49.44], [0.87, 11.22, 46.1], [2.6, 0.24, 44.48], [0.87, 11.22, 42.87], [2.6, 0.24, 39.69], [0.87, 11.22, 38.07], [2.6, 0.24, 36.45], [2.6, 10.21, 33.22], [0.87, 11.21, 31.63], [2.6, 10.24, 29.99], [0.88, 9.24, 52.67], [2.6, 8.24, 51.05], [0.88, 9.24, 49.44], [2.6, 8.22, 46.1], [0.87, 9.22, 44.48], [2.6, 8.23, 42.87], [0.87, 9.23, 39.69], [2.6, 8.23, 38.07], [0.87, 9.23, 36.45], [0.87, 7.25, 33.21], [2.6, 8.23, 31.59], [0.87, 7.22, 29.97], [2.6, 6.25, 52.67], [0.88, 5.25, 51.05], [2.6, 6.25, 49.44], [0.87, 5.23, 46.1], [2.6, 6.23, 44.48], [0.87, 5.23, 42.87], [2.6, 6.23, 39.69], [0.87, 5.23, 38.07], [2.6, 6.23, 36.45], [2.6, 4.27, 33.25], [0.87, 5.24, 31.62], [2.6, 4.26, 29.99], [0.88, 3.25, 52.67], [2.6, 2.25, 51.05], [0.88, 3.25, 49.44], [2.6, 2.23, 46.1], [0.87, 3.23, 44.48], [2.6, 2.24, 42.87], [0.87, 3.24, 39.69], [2.6, 2.24, 38.07], [0.87, 3.24, 36.45], [0.87, 1.25, 33.25], [2.6, 2.29, 31.65], [0.87, 1.25, 30.07]], "largest_force_eV_per_A": 0.045}, "notes_on_the_results": {"known_limit": "An outer plane is only partly filled on SrGd₂O₄(100) (which keeps Sr of a plane of Sr₂). Such a face's bare levels may be far from a real surface's, and so may the line-up where the crystals hardly bond. The comparison with measurements didn't count these among its partly filled polar planes. Where our DFT code holds a lanthanide's 4f shell in the core, it uses pslibrary's PAW files with an added f projector. That projector was set by agreement with VASP, so a repeat in VASP isn't wholly independent.", "warnings": ["In the slab of WSe₂, the elements' potentials have shifted from the bulk's by amounts that differ by 0.25 eV, and their mean places its edges.", "The joined cell has rearranged, moving an atom of Se in WSe₂ by 2.0 Å, and another search could end elsewhere.", "Alone, the slab of WSe₂ has rearranged, moving an atom of Se by 2.0 Å, much as in the joined cell. Its bare levels are that slab's, and the work is measured against it."]}, "run_times": ["structure search with the learned potential PET-MAD and D3 (104 atoms): 165 s on 16 vCPUs (AMD EPYC).", "r²SCAN+rVV10 potentials and edges of a bulk crystal in our DFT code (28 atoms): 7 s on 16 vCPUs (AMD EPYC).", "HSE06 band edges of a bulk crystal in our DFT code (28 atoms): 85 s on 60 vCPUs (AMD EPYC).", "r²SCAN+rVV10 potentials and edges of a bulk crystal in our DFT code (6 atoms): 6 s on 16 vCPUs (AMD EPYC).", "HSE06 band edges of a bulk crystal in our DFT code (6 atoms): 15 s on 16 vCPUs (AMD EPYC).", "r²SCAN+rVV10 relaxation of a slab in our DFT code, 2 runs (56 to 104 atoms): 304 to 2,582 s each on 16 vCPUs (AMD EPYC, Intel Xeon).", "r²SCAN+rVV10 single point of a slab in our DFT code, 2 runs (56 to 104 atoms): 54 to 734 s each on 16 vCPUs (AMD EPYC).", "r²SCAN+rVV10 relaxation of a slab in our DFT code (48 atoms): 120 s on 16 vCPUs (Intel Xeon).", "r²SCAN+rVV10 single point of a slab in our DFT code (48 atoms): 94 s on 16 vCPUs (AMD EPYC)."]}